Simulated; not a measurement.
{"series": "Wet etching by OH⁻, with 3 further water molecules: Si–Cl, with OH or Cl on the centre", "what_changes": "the number of Cl groups on the centre", "about": "These values are gathered from the members' own records, and the series may have further members that aren't given here. A pair of members is compared in the methods that have both. The methods disagree on it if two put it in opposite orders, each by more than any stated margin, and it's otherwise too close to tell if one is within that margin. Signs are counted likewise. A percentage is null where the mean size is within the margin. Agreement between methods doesn't show that they're right.", "quantities": [{"quantity": "the free-energy barrier at 25 °C, in kJ/mol, as the largest rise from the separate reactants, their complex or an intermediate", "methods_and_checks": ["Each cluster is a free molecule, whose name gives the bond that breaks after a dash, or as atoms 1 and 2 of its SMILES, and one step's rate isn't a film's etch rate. The functionals' values are def2-TZVPD single points by PySCF 2.15.1, in SMD water unless another continuum is named, on B3LYP-D4's structures, which a learned potential proposed, and with B3LYP-D4's vibrations. Any CCSD(T) is Psi4 1.11's DLPNO, with MP2's correction to the basis limit and ωB97M-V's solvation. The separate reactants are the cluster alone, and the etchant with its waters, each at 1 mol/L but for water, which is pure. Every method's barrier is along the path whose top is the lowest found by ωB97M-V, though it may start from a minimum beside that path, and every method's highest free energy is on that same path, which needn't be the lowest by the other methods. These calculations missed their check against measurements. ωB97M-V's barriers are 13 kJ/mol (17%) off on average for molecules in water, and order 49 of 53 clearly different pairs rightly, but its differences are about as far off as the measured ones are large. Against films' etch rates it's 27 kJ/mol (30%) off for Si, Ge and their compounds, and 44 (54%) too low for metals' oxides. It orders only 24 of 35 clear pairs of films rightly, and wrongly makes nitride faster than silica in dilute HF, and Ge slower than Si in H₂O₂.", "Water's own path also runs in such a bath, so a barrier above water's doesn't mean that this etchant slows the step."], "members": [{"member": "Si(OH)₃–Cl", "note": "Direct.", "ωB97M-V": 36.3, "PBE0-D3(BJ)": 45.8, "r²SCAN-D4": 42.6, "LC-ωPBE-D3(BJ)": 39.3, "CCSD(T)": 40.9, "ωB97M-V in C-PCM": 39.5}, {"member": "SiCl(OH)₂–Cl", "note": "Direct.", "ωB97M-V": 47.2, "PBE0-D3(BJ)": 54.9, "r²SCAN-D4": 53.1, "LC-ωPBE-D3(BJ)": 51.0, "CCSD(T)": 51.4, "ωB97M-V in C-PCM": 47.9}, {"member": "SiCl₂(OH)–Cl", "note": "Associative.", "ωB97M-V": 68.7, "PBE0-D3(BJ)": 72.4, "r²SCAN-D4": 69.5, "LC-ωPBE-D3(BJ)": 74.6, "CCSD(T)": 78.7, "ωB97M-V in C-PCM": 56.8}, {"member": "SiCl₃–Cl", "note": "Associative.", "ωB97M-V": 51.1, "PBE0-D3(BJ)": 55.8, "r²SCAN-D4": 51.9, "LC-ωPBE-D3(BJ)": 56.2, "CCSD(T)": 56.2, "ωB97M-V in C-PCM": 48.8}], "agreement": {"margin": 4.0, "all methods": {"on_each_member's_sign": {"agree": 4, "disagree": 0}, "on_each_pair's_order": {"agree": 5, "disagree": 0, "too_close_to_tell": 1}}, "PBE0-D3(BJ) against ωB97M-V": {"on_each_member's_sign": {"agree": 4, "disagree": 0}, "on_each_pair's_order": {"agree": 5, "disagree": 0, "too_close_to_tell": 1}, "mean_difference": 6.4, "mean_absolute_difference_as_percent_of_the_mean_size": 12.6, "mean_absolute_difference_in_changes_between_members_as_percent_of_their_mean_size": 20.2}, "r²SCAN-D4 against ωB97M-V": {"on_each_member's_sign": {"agree": 4, "disagree": 0}, "on_each_pair's_order": {"agree": 5, "disagree": 0, "too_close_to_tell": 1}, "mean_difference": 3.45, "mean_absolute_difference_as_percent_of_the_mean_size": 6.8, "mean_absolute_difference_in_changes_between_members_as_percent_of_their_mean_size": 21.4}, "LC-ωPBE-D3(BJ) against ωB97M-V": {"on_each_member's_sign": {"agree": 4, "disagree": 0}, "on_each_pair's_order": {"agree": 5, "disagree": 0, "too_close_to_tell": 1}, "mean_difference": 4.45, "mean_absolute_difference_as_percent_of_the_mean_size": 8.8, "mean_absolute_difference_in_changes_between_members_as_percent_of_their_mean_size": 9.9}, "CCSD(T) against ωB97M-V": {"on_each_member's_sign": {"agree": 4, "disagree": 0}, "on_each_pair's_order": {"agree": 5, "disagree": 0, "too_close_to_tell": 1}, "mean_difference": 5.97, "mean_absolute_difference_as_percent_of_the_mean_size": 11.8, "mean_absolute_difference_in_changes_between_members_as_percent_of_their_mean_size": 17.7}, "ωB97M-V in C-PCM against ωB97M-V": {"on_each_member's_sign": {"agree": 4, "disagree": 0}, "on_each_pair's_order": {"agree": 5, "disagree": 0, "too_close_to_tell": 1}, "mean_difference": -2.58, "mean_absolute_difference_as_percent_of_the_mean_size": 8.9, "mean_absolute_difference_in_changes_between_members_as_percent_of_their_mean_size": 47.8}}}, {"quantity": "the path's highest free energy above the separate reactants at 25 °C, in kJ/mol", "methods_and_checks": ["Each cluster is a free molecule, whose name gives the bond that breaks after a dash, or as atoms 1 and 2 of its SMILES, and one step's rate isn't a film's etch rate. The functionals' values are def2-TZVPD single points by PySCF 2.15.1, in SMD water unless another continuum is named, on B3LYP-D4's structures, which a learned potential proposed, and with B3LYP-D4's vibrations. Any CCSD(T) is Psi4 1.11's DLPNO, with MP2's correction to the basis limit and ωB97M-V's solvation. The separate reactants are the cluster alone, and the etchant with its waters, each at 1 mol/L but for water, which is pure. Every method's barrier is along the path whose top is the lowest found by ωB97M-V, though it may start from a minimum beside that path, and every method's highest free energy is on that same path, which needn't be the lowest by the other methods. These calculations missed their check against measurements. ωB97M-V's barriers are 13 kJ/mol (17%) off on average for molecules in water, and order 49 of 53 clearly different pairs rightly, but its differences are about as far off as the measured ones are large. Against films' etch rates it's 27 kJ/mol (30%) off for Si, Ge and their compounds, and 44 (54%) too low for metals' oxides. It orders only 24 of 35 clear pairs of films rightly, and wrongly makes nitride faster than silica in dilute HF, and Ge slower than Si in H₂O₂.", "Water's own path also runs in such a bath, so a barrier above water's doesn't mean that this etchant slows the step."], "members": [{"member": "Si(OH)₃–Cl", "ωB97M-V": 7.3, "PBE0-D3(BJ)": 14.2, "r²SCAN-D4": 8.6, "LC-ωPBE-D3(BJ)": 16.3, "CCSD(T)": 10.8, "ωB97M-V in C-PCM": 2.0}, {"member": "SiCl(OH)₂–Cl", "ωB97M-V": 5.7, "PBE0-D3(BJ)": 12.4, "r²SCAN-D4": 7.9, "LC-ωPBE-D3(BJ)": 16.1, "CCSD(T)": 9.4, "ωB97M-V in C-PCM": -2.0}, {"member": "SiCl₂(OH)–Cl", "ωB97M-V": 14.7, "PBE0-D3(BJ)": 20.8, "r²SCAN-D4": 14.6, "LC-ωPBE-D3(BJ)": 28.2, "CCSD(T)": 21.6, "ωB97M-V in C-PCM": -1.8}, {"member": "SiCl₃–Cl", "ωB97M-V": 51.1, "PBE0-D3(BJ)": 55.8, "r²SCAN-D4": 51.9, "LC-ωPBE-D3(BJ)": 56.2, "CCSD(T)": 56.2, "ωB97M-V in C-PCM": 48.8}], "agreement": {"margin": 4.0, "all methods": {"on_each_member's_sign": {"agree": 1, "disagree": 0, "too_close_to_tell": 3}, "on_each_pair's_order": {"agree": 3, "disagree": 0, "too_close_to_tell": 3}}, "PBE0-D3(BJ) against ωB97M-V": {"on_each_member's_sign": {"agree": 4, "disagree": 0}, "on_each_pair's_order": {"agree": 5, "disagree": 0, "too_close_to_tell": 1}, "mean_difference": 6.1, "mean_absolute_difference_as_percent_of_the_mean_size": 31.0, "mean_absolute_difference_in_changes_between_members_as_percent_of_their_mean_size": 5.0}, "r²SCAN-D4 against ωB97M-V": {"on_each_member's_sign": {"agree": 4, "disagree": 0}, "on_each_pair's_order": {"agree": 5, "disagree": 0, "too_close_to_tell": 1}, "mean_difference": 1.05, "mean_absolute_difference_as_percent_of_the_mean_size": 5.6, "mean_absolute_difference_in_changes_between_members_as_percent_of_their_mean_size": 5.2}, "LC-ωPBE-D3(BJ) against ωB97M-V": {"on_each_member's_sign": {"agree": 4, "disagree": 0}, "on_each_pair's_order": {"agree": 5, "disagree": 0, "too_close_to_tell": 1}, "mean_difference": 9.5, "mean_absolute_difference_as_percent_of_the_mean_size": 48.2, "mean_absolute_difference_in_changes_between_members_as_percent_of_their_mean_size": 18.5}, "CCSD(T) against ωB97M-V": {"on_each_member's_sign": {"agree": 4, "disagree": 0}, "on_each_pair's_order": {"agree": 5, "disagree": 0, "too_close_to_tell": 1}, "mean_difference": 4.8, "mean_absolute_difference_as_percent_of_the_mean_size": 24.4, "mean_absolute_difference_in_changes_between_members_as_percent_of_their_mean_size": 8.1}, "ωB97M-V in C-PCM against ωB97M-V": {"on_each_member's_sign": {"agree": 1, "disagree": 0, "too_close_to_tell": 3}, "on_each_pair's_order": {"agree": 3, "disagree": 0, "too_close_to_tell": 3}, "mean_difference": -7.95, "mean_absolute_difference_as_percent_of_the_mean_size": 40.4, "mean_absolute_difference_in_changes_between_members_as_percent_of_their_mean_size": 31.3}}}]}